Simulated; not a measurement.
{"formula": "CaTa2O3(PO4)2", "space_group": "C2/c", "property": "lattice thermal conductivity", "of": {"temperature_K": 300}, "method": {"name": "the phonons' Boltzmann equation with three-phonon, four-phonon and isotope scattering, and wave-like tunnelling between branches, on forces from r²SCAN", "program": "The DFT code, phono3py 4.13 and FourPhonon 1.3, with our own scripts for the force constants", "known_error": "In our test of r²SCAN near 300 K on 44 crystals that are bonded in three dimensions, it lay typically 13% above single crystals' measured values and 50% above polycrystals', and one in ten was off by a factor of 2."}, "notes": ["The crystal is taken as perfectly ordered, and any mixing of its elements on one kind of site, as in a solid solution, would usually lower the conductivity, and greatly if their masses differ widely.", "The conductivity is a mean over directions, for the perfect lattice as it is at 0 K, whether or not that survives to this temperature.", "The force constants were fitted to the forces in 70 randomly displaced supercells, with Born charges found by perturbation theory with r²SCAN.", "The strongest bonds set the cubic forces' share, which says little of a loosely held atom.", "The carriers' medians are weighted by the heat that each mode carries, and that of the free path needn't be the product of the other two. These medians follow whichever modes still carry the heat, so more scattering can raise them.", "Branches are counted from the lowest at each wavevector.", "The phonons' mesh has 162 wavevectors, and a listed mode's share of the heat is that of all its equivalent wavevectors together. The modes nearest Γ also stand for the longer waves that the mesh misses, so their shares, and those of the lowest frequencies, depend on the mesh.", "Tunnelling between branches is in the conductivity, and is left out of the shares of the heat and of the medians.", "Wavevectors q are in the reciprocal axes of the conventional cell.", "The values leave out spin–orbit coupling.", "The remaining notes are on the crystal's structure and ground state.", "In a wide-gap oxide of Ti, V, Nb, Ta, Mo or W, the gap in r²SCAN is typically 0 to 15% below the measured edge of absorption, by our tests."], "structure": {"cell": {"a": 14.969, "b": 10.793, "c": 5.225, "beta": 93.75}, "sites": [["Ca", "4e", 0, 0.1057, 0.25], ["Ta", "8f", 0.1245, 0.3795, 0.2329], ["P", "8f", 0.1482, 0.1671, 0.7431], ["O", "4e", 0, 0.3319, 0.25], ["O", "8f", 0.0841, 0.0689, 0.6352], ["O", "8f", 0.1117, 0.4756, 0.9268], ["O", "8f", 0.1199, 0.2154, 0.0045], ["O", "8f", 0.1502, 0.2743, 0.5491], ["O", "8f", 0.244, 0.1149, 0.7868]], "relaxed_in": "r²SCAN", "starting_structure": "a guess, made by putting other elements into another crystal's structure, and relaxing or resizing it with learned potentials"}, "values": {"conductivity_W_per_m_K": 3.0, "conductivity_by_axis_W_per_m_K": {"a": 3.7, "b": 2.1, "c": 3.2}, "isotopically_pure_conductivity_W_per_m_K": 3.0, "conductivity_in_100_nm_grains_W_per_m_K": 2.3, "conductivity_by_axis_within_one_100_nm_grain_W_per_m_K": {"a": 2.8, "b": 1.7, "c": 2.5}, "frequency_below_which_heat_is_carried_in_100_nm_grains_cm-1": {"50%": 71, "90%": 295}, "percent_of_heat_by_the_lowest_three_branches_in_100_nm_grains": 51, "lattice_thermal_diffusivity_mm2_per_s": 1.4, "isochoric_heat_capacity_MJ_per_m3_K": 2.15, "heat_carriers": {"median_free_path_nm": 22, "median_speed_km_per_s": 2.8, "median_lifetime_ps": 8.6, "percent_of_heat_capacity_that_carries_half_the_heat": 0.75}, "frequency_below_which_heat_is_carried_cm-1": {"50%": 54, "90%": 260}, "percent_of_heat_by_frequency_cm-1": {"0 to 50": 37, "50 to 100": 35, "100 to 150": 9, "150 to 200": 5, "200 to 250": 3, "250 to 300": 4, "300 to 350": 1, "350 to 400": 1, "400 to 450": 1, "over 450": 4}, "percent_of_heat_by_branch": {"1": 20, "2": 25, "3": 17, "4": 2, "5": 5, "6": 2, "7 to 96": 28}, "modes_that_carry_the_most_heat": [{"branch": 1, "at": "q = (1/3, 0, 0)", "equivalent_wavevectors": 2, "frequency_cm-1": 24, "speed_km_per_s": 3.3, "lifetime_ps": 51, "percent_of_heat": 4.3}, {"branch": 3, "at": "q = (1/3, 0, 0)", "equivalent_wavevectors": 2, "frequency_cm-1": 53, "speed_km_per_s": 6.5, "lifetime_ps": 13, "percent_of_heat": 4.3}, {"branch": 3, "at": "q = (0, 0, 1/9)", "equivalent_wavevectors": 2, "frequency_cm-1": 40, "speed_km_per_s": 5.2, "lifetime_ps": 21, "percent_of_heat": 4.2}, {"branch": 2, "at": "q = (1/3, 0, 0)", "equivalent_wavevectors": 2, "frequency_cm-1": 24, "speed_km_per_s": 3.1, "lifetime_ps": 39, "percent_of_heat": 3.0}, {"branch": 2, "at": "q = (0, 1/3, 1/9)", "equivalent_wavevectors": 4, "frequency_cm-1": 41, "speed_km_per_s": 2.7, "lifetime_ps": 18, "percent_of_heat": 2.4}, {"branch": 2, "at": "q = (1/3, 1/3, 0)", "equivalent_wavevectors": 4, "frequency_cm-1": 45, "speed_km_per_s": 2.9, "lifetime_ps": 16, "percent_of_heat": 2.4}, {"branch": 2, "at": "q = (1/3, 0, −1/9)", "equivalent_wavevectors": 2, "frequency_cm-1": 36, "speed_km_per_s": 3.4, "lifetime_ps": 29, "percent_of_heat": 2.4}, {"branch": 1, "at": "q = (0, 0, 1/9)", "equivalent_wavevectors": 2, "frequency_cm-1": 23, "speed_km_per_s": 3.2, "lifetime_ps": 32, "percent_of_heat": 2.3}], "heat_capacity_weighted_anharmonic_linewidth_percent_of_frequency": 2.3, "cubic_forces_at_classical_thermal_displacements_percent_of_harmonic": 13, "four_phonon_percent_of_heat_carrying_phonons_scattering": 10, "tunnelling_percent_of_conductivity": 18}, "ground_state": {"method": "r²SCAN", "program": "dft", "energy_above_hull_meV_per_atom": 0, "magnetic_order": "none"}, "notes_on_the_results": {"notes": ["The conductivity would be 11% higher without four-phonon scattering, and unchanged in the relaxation-time approximation.", "Our own correction for the longest sound waves, which phono3py's mesh samples poorly, gives 14% of the conductivity.", "The grains' walls are taken to scatter every phonon. The conductivity in grains includes 0.54 W/(m K) of tunnelling, which was calculated again with the walls' scattering added to the modes' widths. The values by axis within one grain include tunnelling.", "Tunnelling isn't calculated again for the mean values without four-phonon scattering and with one isotope of each element, but is held at 0.54 W/(m K).", "By the fitted force constants, the lowest optical mode at Γ is 62 cm⁻¹, moving the atoms mostly along c, with 70% of its kinetic energy on Ta and 25% on O; and the lowest mode of the waves that double the cell, at q = (1/2, 1/2, 0), is 49 cm⁻¹, moving the atoms mostly along c, with 72% of its kinetic energy on Ta and 22% on O. A mode can be low because its atoms are heavy, so these shares needn't show which atom is held most loosely.", "A separate calculation of its harmonic spectrum, by frozen waves, found no imaginary mode at its own wavevectors."]}, "run_times": {"this_property": ["Drawing of randomly displaced supercells: 4 s on 4 vCPUs (Intel Xeon).", "r²SCAN single point, 74 runs: from 9 s (160 atoms, 1 k-point) to 56 s (160 atoms, 4 k-points) on 16 vCPUs, summing to 31 min.", "r²SCAN DFPT permittivity and Born charges with their ground state (32 atoms, 30 k-points, further k-points of its own for the field's response): 26 s on 16 vCPUs (AMD EPYC).", "phono3py and FourPhonon, phonon Boltzmann transport with three-phonon scattering and randomly sampled four-phonon processes, after a fit of force constants to given forces (32 atoms, 162 three-phonon q-points): 11 min on 16 vCPUs (AMD EPYC).", "Together these used 11 vCPU-hours."]}}